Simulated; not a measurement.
{"property": "how strain changes a point defect's energies", "host": "zinc-blende BAs", "formula": "BAs", "defect": "Si on a site of As", "symbol": "Si_As", "method": "Plane-wave PAW DFT, in a supercell of 256 sites with one k-point away from Γ, Gaussian smearing of 0.01 eV and no symmetry, at 0 K and without vibrations, dispersion or spin–orbit coupling. Each charge starts from its own lowest site, structure and spin, which a search of many sites, rebonded shapes and random moves had found in r²SCAN and HSE06, without strain and with an older build. HSE06 relaxed the atoms to 0.005 eV/Å without strain, and to 0.01 at each strain of the series. DD-r²SCAN and r²SCAN each moved the atoms again, without strain. Each method has its own lattice and elastic constants, and its cutoff's middle is 390 eV in HSE06, 450 eV in DD-r²SCAN and 450 eV in r²SCAN. DD-r²SCAN is a dielectric-dependent global hybrid on r²SCAN, whose 10.7% of exact exchange is the inverse of r²SCAN's optical permittivity. G₀W₀ gives only the slope of the host's gap, on r²SCAN's orbitals and lattice and among 6×6×6 k-points. Each relaxed cell was searched for lower electronic states. A strained one starts from the unstrained structure and magnetic order, so another form may come lower under strain. Dipoles come from the stress less the perfect supercell's, averaged over the defect's own symmetry. Charged formation energies have Kumagai and Oba's correction, with r²SCAN's static permittivity and its slope in the strain. Their dipoles take the band edge's own slope, in place of the program's estimated offset.", "known_error": "Against measurements, and as a share of their mean size, HSE06 missed the volumes of 12 dopants in Si, Ge, GaAs and diamond by 20% on average, the pressure shifts of 16 levels in Si, Ge, GaAs and InP by 19%, and the traceless dipoles of 6 defects in Si and diamond by 26%, with every clear sign right. Most of those levels' shifts are largely the band's own. No other host was checked, and so no oxide or nitride.", "definitions": "Strain and stress are positive in tension. The conventional cell's a lies along x and its b in the plane of x and y, and tensors are listed as xx, yy, zz, yz, xz and xy. The elastic dipole is minus the formation energy's slope in the strain, with the atoms' chemical potentials fixed. The relaxation volume is that energy's slope in the pressure, where 1 Å³ is 6.24 meV/GPa. It's the crystal's change of volume at a fixed number of sites. An atom's listed neighbours are only its nearest, and may leave out bonds that are over about a tenth longer. A charged defect's values depend on where its electrons go, and have the Fermi level tied to the valence band's top unless they name the conduction band. Where a strain splits either edge, dipoles and slopes take its mean, while the series takes the highest valence state and the lowest conduction one. Under biaxial strain the crystal is a film on the named plane with a free face, and under uniaxial stress a bar along the named direction with free sides, both by linear elasticity.", "notes": [], "host_crystal": {"space_group": "F-43m", "a_b_c_Å": {"HSE06": [4.771, 4.771, 4.771], "DD-r²SCAN": [4.773, 4.773, 4.773], "r²SCAN": [4.785, 4.785, 4.785]}, "volume_per_atom_Å3": {"HSE06": 13.58, "DD-r²SCAN": 13.6, "r²SCAN": 13.69}, "bulk_modulus_GPa": {"HSE06": 146, "DD-r²SCAN": 145, "r²SCAN": 140}, "elastic_constants_in_HSE06_GPa": {"C11": 296, "C12": 71, "C44": 160}, "band_gap_eV": {"HSE06": 1.82, "DD-r²SCAN": 1.87, "r²SCAN": 1.38}, "gap_under_pressure_meV_per_GPa": {"HSE06": -6.7, "DD-r²SCAN": -6.5, "r²SCAN": -7.0, "G₀W₀": -5.5}, "dipole_to_add_per_unit_charge_for_the_conduction_band_in_HSE06_eV": [-1.0, -1.0, -1.0, 0.0, 0.0, 0.0]}, "states": [{"charge": -1, "net_spin_μB": 0, "structure_in_HSE06": {"point_group_within_0.04_Å": "-43m", "in_words": "One Si has 4 B at 2.03 Å, and lies on a site of As, which in the perfect crystal has 4 neighbours at a mean 2.07 Å.", "nearest_atoms_Å": ["Si 0.00 0.00 0.00", "B 1.17 -1.17 1.17", "B -1.17 1.17 1.17", "B -1.17 -1.17 -1.17", "B 1.17 1.17 -1.17"]}, "Bader_charges_and_volumes_in_HSE06": "Si +2.18 e and 7.6 Å³; the perfect host's As -0.20 e and 18.5 Å³; the perfect host's B +0.20 e and 8.7 Å³", "elastic_dipole_eV": {"HSE06": [-1.8, -1.8, -1.8, 0.0, 0.0, 0.0], "DD-r²SCAN": [-1.9, -1.9, -1.9, 0.0, 0.0, 0.0], "r²SCAN": [-1.9, -1.9, -1.9, 0.0, 0.0, 0.0]}, "relaxation_volume_Å3": {"HSE06": -2.0, "DD-r²SCAN": -2.0, "r²SCAN": -2.1}, "relaxation_volume_with_the_Fermi_level_at_the_conduction_band_Å3": {"HSE06": -1.0, "DD-r²SCAN": -1.0, "r²SCAN": -1.0}, "slopes_of_the_formation_energy": {"meV_per_%_of_biaxial_strain": {"(0 0 1)": {"HSE06": 28, "DD-r²SCAN": 29, "r²SCAN": 29}}, "meV_per_%_of_strain_under_uniaxial_stress": {"[1 1 0]": {"HSE06": 14, "DD-r²SCAN": 14, "r²SCAN": 14}}}}], "agreement_of_the_methods": "Each of the defect's volumes and slopes has 3 methods. Of the 4 that aren't close to zero, they agree on every sign, and their range is a median 4% of the largest size.", "series_in_HSE06": {"hydrostatic_pressure": {"volume_change_%": [-1.5, 0.0, 1.5], "pressure_GPa": [2.26, 0.0, -2.11], "band_gap_eV": [1.804, 1.819, 1.834], "charge_-1": {"change_in_formation_energy_meV": [-29, 0, 27], "mean_distance_from_Si_to_its_4_nearest_B_Å": [2.023, 2.032, 2.041]}}, "biaxial_strain_on_(0 0 1)": {"strain_%": [-2.0, -1.0, 0.0, 1.0, 2.0], "stress_GPa": [-7.17, -3.45, 0.0, 3.2, 6.18], "volume_change_per_unit_strain": 1.52, "band_gap_eV": [1.547, 1.685, 1.819, 1.603, 1.396], "rise_of_the_valence_top_beyond_its_mean_slope_meV": [111, 53, 0, 99, 195], "what_spin–orbit_coupling_would_add_to_that_rise_meV": [-2, -1, 0, -33, -47], "charge_-1": {"change_in_formation_energy_meV": [-171, -82, 0, -72, -142], "mean_distance_from_Si_to_its_4_nearest_B_Å": [2.014, 2.023, 2.032, 2.042, 2.051]}}, "uniaxial_stress_along_[1 1 0]": {"strain_%": [-1.0, 0.0, 1.0], "stress_GPa": [-3.36, 0.0, 3.17], "volume_change_per_unit_strain": 0.75, "band_gap_eV": [1.709, 1.819, 1.705], "rise_of_the_valence_top_beyond_its_mean_slope_meV": [70, 0, 48], "what_spin–orbit_coupling_would_add_to_that_rise_meV": [-26, 0, -14], "charge_-1": {"change_in_formation_energy_meV": [-85, 0, -35], "mean_distance_from_Si_to_its_4_nearest_B_Å": [2.028, 2.032, 2.037]}}}, "run_times": ["HSE06 relaxation and search for lower states of the perfect supercell, in the DFT code (256 atoms): 41 s on one H200.", "HSE06 relaxation and search for lower states, in the DFT code (256 atoms): 41 s on one H200.", "HSE06 relaxations and searches for lower states under strain of the perfect supercell, in the DFT code, 3 runs (256 atoms): 79 to 138 s each on one H200.", "HSE06 relaxations and searches for lower states under strain, in the DFT code (256 atoms): 296 s on one H200.", "DD-r²SCAN relaxation and search for lower states of the perfect supercell, in the DFT code (256 atoms): 54 s on one H200.", "DD-r²SCAN relaxation and search for lower states, in the DFT code (256 atoms): 58 s on one H200.", "r²SCAN relaxation and search for lower states of the perfect supercell, in the DFT code (256 atoms): 276 s on 16 vCPUs (AMD EPYC).", "r²SCAN relaxation and search for lower states, in the DFT code (256 atoms): 232 s on 16 vCPUs (Intel Xeon)."]}